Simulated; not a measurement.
{"formula": "CuCm2O4", "space_group": "I4/mmm", "property": "magnetic ordering temperature, exchange couplings and magnons", "method": {"name": "r²SCAN linear response, with a classical Monte Carlo", "program": "The DFT code and UppASD 6.0.2", "known_error": "Our tests had too few crystals with such spins to give its error, but a weak ferromagnet's temperature can be over ten times too high."}, "notes": ["These values belong to the calculated collinear order, which may well not be the real one, and another order would have others.", "The spins are turned slightly, with all the electrons free to relax, and the energy is mapped on E = −Σ J e·e over pairs of unit vectors, so a positive J favours parallel spins.", "The response is on a k-mesh of 576 points, with 152 empty bands and a smearing of 0.1 eV.", "The response leaves out the U with which the crystal was relaxed.", "The Curie–Weiss temperature is much rougher than an ordering temperature, and can have the wrong sign where couplings compete.", "The remaining notes are on the crystal's structure and ground state.", "Nearly all the compounds of Cm from which the hull is built are copies of like elements' compounds, so a missing competing phase is likelier than usual.", "r²SCAN+U can choose the wrong magnetic order, or give one to a crystal that really has none."], "caution": "Some of these results are doubtful; see the notes after them.", "values": {"neel_temperature_K": null}, "structure": {"cell": {"a": 3.929, "c": 12.118}, "sites": [["Cu", "2a", 0, 0, 0], ["Cm", "4e", 0, 0, 0.3516], ["O", "4c", 0, 0.5, 0], ["O", "4d", 0, 0.5, 0.25]], "relaxed_in": "r²SCAN+U (U = 3 eV on Cu)", "starting_structure": "a guess, made by putting other elements into another crystal's structure, with its cell estimated from like compounds, by learned potentials and a fit to DFT's volumes"}, "ground_state": {"method": "r²SCAN+U", "program": "dft", "energy_above_hull_meV_per_atom": 0, "magnetic_order": "antiferromagnetic"}, "notes_on_the_results": {"notes": ["Because of the f moments of Cm, none of the figures below is given as a value.", "An oxide or a halide without a gap is often a false metal, whose couplings can be far from the real crystal's.", "In this calculation it is a metal. Its spins are Cu 0.49 and Cm 6.91 μB, with what they induce around them. Spin–orbit coupling is left out, and the functional describes the f moments of Cm badly, so what follows may be far from the truth.", "The chief couplings in meV, each with the first atom's number of such neighbours and how their spins lie: Cu–Cm −0.6 (8 at 3.31 Å, half opposed); Cm–Cm −3.8 (1 at 3.60 Å, opposed), −5.3 (4 at 3.71 Å, half opposed), −0.7 (4 at 3.93 Å, opposed), +0.9 (4 at 5.33 Å, parallel); Cu–Cu −17.7 (4 at 3.93 Å, opposed). They are chosen by strength, number and nearness, and the strongest left out is Cu–Cu +1.8 (4 at 5.56 Å, parallel).", "All of one atom's couplings add up to: Cu +91.6, Cm +12.0 meV. In such a sum each counts as positive where it favours this order. The model fades them out between 7 and 14 Å, and each sum is of the faded ones, though the chief couplings are given whole. In the model, parallel spins lie 38 meV per spin above this order, with the structure held.", "Cooled in UppASD, the model ends in a spiral or canted state, 4.9 meV per spin below this order. That gain is 20.4% of the cooled state's energy. In that state the Cm–Cm pairs at 3.60 Å that are opposed in this order have a mean cosine of +1.00, and the Cm–Cm pairs at 3.71 Å that are parallel in this order have a mean cosine of −1.00.", "In a classical Monte Carlo (UppASD) the cooled state orders at 71 K, against 349 K in mean field. That state isn't the collinear order that was calculated. Couplings from small turns may not hold so far from the calculated order, so they suggest only that turning some spins would lower it. Pairs with the small moments of Cu carry 58% of the couplings. Such moments change their size as they turn, which the model leaves out, so the temperatures are rough. The Curie–Weiss temperature is −70 K.", "The remaining notes are on the crystal's structure and ground state.", "The crystal comes out as a metal with its U, which suits insulators: a U favours moments, and an order of charges or orbitals that would open a gap can be missed.", "Spin–orbit coupling takes the ground state's density of states at the Fermi level from 0.14 to 0.27 per eV per atom."]}, "run_times": {"this_property": ["r²SCAN single point (14 atoms, 96 k-points, spin-polarised, light settings): 53 s on 4 vCPUs (AMD EPYC).", "r²SCAN single point with exchange couplings (14 atoms, 576 k-points, spin-polarised): 55 min on 32 vCPUs (Intel Xeon).", "UppASD, classical Heisenberg Monte Carlo temperature scan with the model's ground state (6 spins and 1,026 couplings per cell, supercells of some thousands of spins): 49 s on 16 vCPUs (AMD EPYC).", "Together these used 30 vCPU-hours."]}}